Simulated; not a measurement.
{"property": "nucleation of a metal on a surface: a small cluster, flat against heaped", "metal": "Fe", "atoms": 4, "substrate": "monolayer WS₂", "series": ["Fe clusters on monolayer WS₂, by the number of atoms", "Clusters of 4 atoms on monolayer WS₂, by the metal", "Clusters of 4 Fe atoms, by the substrate"], "slab": "It's one free-standing layer. Its cell has 48 atoms.", "method": "Plane-wave PAW DFT, with a dipole correction, a 2×2 k-mesh and 0.03 eV of Gaussian smearing, from which the energies are extrapolated to none. r²SCAN+rVV10 (cutoff 510 eV) chose the structures. PBEsol (420 eV) and rev-vdW-DF2 (420 eV) relaxed those again wherever they give a value, with no wider search. Each of these has its own lattice constant. HSE06+D3(BJ) (420 eV) gives single points on r²SCAN+rVV10's structures. In the DFT code each final energy had a search for lower electronic states with collinear spins, which doesn't try every magnetic order. There is no spin–orbit, zero-point or thermal term, and no vibrations were calculated. The free atom is in each method's lowest state, which needn't be the real atom's.", "search": "The learned potentials PET-MAD-S v1.6.0 and PET-OMat-S v1.0.0 (with D3) and a third one relaxed 450 random, grown and altered starts, and any that split or came within 4.3 Å of its periodic image was dropped. r²SCAN+rVV10 at 450 eV on a 1×1 k-mesh shifted off Γ began to relax 19 of their low structures, and went on with 7, of which 2 had the full settings. A potential also chose some of the relaxations' steps, but every structure here ends on DFT's own forces (at most 0.06 eV/Å, or 0.08 in the other relaxed methods).", "definitions": "A cluster is heaped if an atom sits on top of others, or stands over 1.2 Å above one and clearly further from the slab, so an upright one counts. Any other is called flat, and can be tilted, puckered or even three-dimensional. Either may be a saddle. One under which a bond of the slab has parted counts apart, as reacted. Reactions, alloying and defects weren't searched for. But for their difference, the energies are of the lower of flat and heaped, and a positive binding is a gain.", "known_errors": "This method missed our own marks against measurements. In r²SCAN+rVV10, dimers' binding on metals had a median error of 47% (0.09 eV; always guessing the measured median gives 34%), too strong in 6 of 14, with the right sign in 10 of 11 changes over 0.1 eV. Lone atoms' binding, nearly all on metals, had a median error of 26% (0.53 eV; always guessing the measured median gives 15%), too strong in 21 of 26, with the right sign in 48 of 62 changes over 0.1 eV. Whether the flat cluster of six is the lower gave the observed wetting in 50 of 59 pairs, and wrongly said 'wets' in 9 and 'does not wet' in 0, while guessing that metals alone are wetted gets 50. No nitride, silica or passivated face was among these. A search of twice the effort from another seed, on 25 random pairs of this sort, ended over 0.1 eV lower for 8 of 129 structures and as much higher for 1 (by at most 1.2 eV, or 11% of that one's binding against free atoms). It found 6 forms that the first hadn't, and missed 3. With a denser mesh (and a metal one layer thicker) or a wider sheet, the binding per atom of 12 clusters of four against free atoms moved by at most 0.09 eV (2%). Heaped less flat moved by at most 0.11 eV (10% of its mean size), but for one case whose new search missed the lowest heap, by 2.0 eV.", "doubts": ["Some of these results are doubtful; see the notes after them."], "note": "Its flat form's atoms differ in height by 1.2 Å, so that form isn't a level layer.", "energies_eV": {"heaped less flat, for the whole cluster (positive if flat is lower)": {"r²SCAN+rVV10": -0.59, "PBEsol": -0.97, "rev-vdW-DF2": -0.75, "HSE06+D3(BJ)": -0.14}, "binding per atom, against lone adatoms": {"r²SCAN+rVV10": 0.89, "PBEsol": 0.86, "rev-vdW-DF2": 0.91, "HSE06+D3(BJ)": 0.82}, "binding of the last atom, against a lone adatom": {"r²SCAN+rVV10": 1.79, "PBEsol": 1.72, "rev-vdW-DF2": 1.8}, "energy per atom over the bulk metal": {"r²SCAN+rVV10": 2.35, "PBEsol": 2.23, "rev-vdW-DF2": 2.17}, "binding per atom, against free atoms": {"r²SCAN+rVV10": 2.54, "PBEsol": 3.43, "rev-vdW-DF2": 2.86, "HSE06+D3(BJ)": 1.6}, "binding against two clusters, of 2 and 2 atoms": {"r²SCAN+rVV10": 2.64, "PBEsol": 2.14, "rev-vdW-DF2": 2.46, "HSE06+D3(BJ)": 1.76}}, "agreement_on_the_sign": {"heaped less flat, for the whole cluster (positive if flat is lower)": "all 4 methods agree", "binding per atom, against lone adatoms": "all 4 methods agree"}, "structures_in_r²SCAN+rVV10": {"surface_cell_ang": [[12.68, 0.0], [6.34, 10.98]], "flat": {"shape": "planar", "raised_atoms": 0, "distances_between_neighbours_ang": [2.29, 2.3, 2.3, 2.31, 2.34], "each_atom's_nearest_in_the_slab_ang": ["S 2.30", "S 2.38", "S 2.41", "S 2.21, S 2.21, S 2.23"], "heights_over_the_clean_slab's_highest_atom_but_H_ang": [2.27, 2.36, 2.38, 1.2], "largest_move_of_a_slab_atom_but_H_ang": 0.14, "bader_charge_e": 1.14, "atoms'_Hirshfeld_moments_muB": [3.3, 3.2, 3.2, 2.4], "moment_of_the_cell_muB": 12.0, "highest_filled_and_lowest_empty_level_on_the_mesh_from_the_vacuum_eV": [-4.18, -3.74], "binding_within_the_cluster_lifted_off_and_frozen_eV": 6.82, "binding_of_that_frozen_cluster_to_the_slab_eV": 2.74, "distance_to_its_periodic_image_ang": 9.8, "atoms_from_its_middle_ang": ["Fe -0.03 1.88 0.22", "Fe -1.17 -0.11 0.31", "Fe 1.17 -0.09 0.33", "Fe 0.03 -1.69 -0.85"], "nearest_slab_atoms_ang": ["S 1.68 -0.72 -1.94", "S -1.63 -0.72 -1.95", "S 0.03 -3.59 -2.02", "S 0.02 1.99 -2.08", "W 0.03 -1.67 -3.59"]}, "heaped": {"shape": "three-dimensional", "raised_atoms": 1, "distances_between_neighbours_ang": [2.3, 2.34, 2.34, 2.39, 2.39, 2.81], "each_atom's_nearest_in_the_slab_ang": ["S 3.32", "S 2.14, S 2.21, S 2.32", "S 2.32, S 2.32", "S 2.14, S 2.21, S 2.32"], "heights_over_the_clean_slab's_highest_atom_but_H_ang": [3.15, 1.22, 1.7, 1.22], "largest_move_of_a_slab_atom_but_H_ang": 0.13, "bader_charge_e": 1.37, "atoms'_Hirshfeld_moments_muB": [3.2, 2.2, 2.8, 2.2], "moment_of_the_cell_muB": 10.0, "highest_filled_and_lowest_empty_level_on_the_mesh_from_the_vacuum_eV": [-4.02, -3.65], "binding_within_the_cluster_lifted_off_and_frozen_eV": 7.36, "binding_of_that_frozen_cluster_to_the_slab_eV": 2.79, "distance_to_its_periodic_image_ang": 9.9, "atoms_from_its_middle_ang": ["Fe 0.37 -0.22 1.33", "Fe 1.10 0.99 -0.60", "Fe -1.17 0.68 -0.12", "Fe -0.31 -1.45 -0.60"], "nearest_slab_atoms_ang": ["S 1.33 -0.77 -1.81", "S -2.03 -0.71 -1.76", "S -0.40 2.11 -1.76", "S 2.82 2.04 -1.77", "S -0.36 -3.46 -1.77", "W 1.23 1.12 -3.39", "W -0.36 -1.62 -3.39", "S -3.55 2.05 -1.82", "W -1.96 1.13 -3.39"]}}, "states_in_HSE06+D3(BJ)": {"flat": {"moment_of_the_cell_muB": 12.0, "highest_filled_and_lowest_empty_level_on_the_mesh_from_the_vacuum_eV": [-4.12, -3.45]}, "heaped": {"moment_of_the_cell_muB": 10.0, "highest_filled_and_lowest_empty_level_on_the_mesh_from_the_vacuum_eV": [-4.15, -3.19]}, "clean slab": {"band_edges_from_the_vacuum_on_a_3x3_mesh_through_Gamma_eV": [-6.12, -3.79]}, "D3's_part_of_heaped_less_flat_which_can_jump_with_coordination_eV": 0.05}, "lone_adatom": {"binding_against_the_free_atom_eV": {"r²SCAN+rVV10": 1.65, "PBEsol": 2.57, "rev-vdW-DF2": 1.95, "HSE06+D3(BJ)": 0.78}, "in_r²SCAN+rVV10": {"each_atom's_nearest_in_the_slab_ang": ["S 2.14, S 2.14, S 2.14"], "heights_over_the_clean_slab's_highest_atom_but_H_ang": [1.01], "largest_move_of_a_slab_atom_but_H_ang": 0.14, "bader_charge_e": 0.66, "atoms'_Hirshfeld_moments_muB": [2.3], "moment_of_the_cell_muB": 2.0, "highest_filled_and_lowest_empty_level_on_the_mesh_from_the_vacuum_eV": [-4.63, -3.61]}}, "free_atom's_unpaired_electrons": {"r²SCAN+rVV10": 4.0, "PBEsol": 4.0, "rev-vdW-DF2": 4.0, "HSE06+D3(BJ)": 4.0}, "bulk_metal_cohesive_energy_eV": {"r²SCAN+rVV10": 4.88, "PBEsol": 5.66, "rev-vdW-DF2": 5.03}, "clean_slab_in_r²SCAN+rVV10": {"band_edges_from_the_vacuum_on_a_3x3_mesh_through_Gamma_eV": [-5.95, -3.98]}, "other_runs": "Those of the lone adatom, the clean slab and the other references are in this pair's record of two atoms, and each smaller cluster's in its own.", "notes_on_the_results": {"doubts": ["With 2 and 3 Fe a reacted structure lies lower in r²SCAN+rVV10, so the intact ones that the energies use are only metastable."]}, "run_times": ["relaxations with a learned potential, and not DFT, 5 runs (52 atoms): 1 to 18 s each on one shared H100.", "search for a cluster's structures on the learned potential PET-MAD-S v1.6.0 (52 atoms): 271 s on 8 vCPUs (AMD EPYC).", "search for a cluster's structures on the learned potential PET-OMat-S v1.0.0 (52 atoms): 155 s on 8 vCPUs (Intel Xeon).", "r²SCAN+rVV10 points of a first look at a cluster, in the DFT code, 10 runs (52 atoms): 109 to 267 s each on 8 vCPUs (AMD EPYC, AMD EPYC 9755, Intel Xeon).", "r²SCAN+rVV10 points of a first look at a cluster (first steps chosen on PET-MAD-S v1.6.0, corrected to them), in the DFT code, 3 runs (52 atoms): 90 to 129 s each on 8 vCPUs (AMD EPYC 9755).", "r²SCAN+rVV10 points of a first look at a cluster (first steps chosen on PET-OMat-S v1.0.0, corrected to them), in the DFT code, 6 runs (52 atoms): 132 to 508 s each on 8 vCPUs (AMD EPYC, AMD EPYC 9755, Intel Xeon).", "r²SCAN+rVV10 points that relax a cluster, in the DFT code, 4 runs (52 atoms): 118 to 338 s each on 8 vCPUs (AMD EPYC, Intel Xeon).", "r²SCAN+rVV10 points that relax a cluster (first steps chosen on PET-OMat-S v1.0.0, corrected to them), in the DFT code, 3 runs (52 atoms): 47 to 781 s each on 8 vCPUs (AMD EPYC, Intel Xeon).", "r²SCAN+rVV10 points that relax a cluster, with the search for lower states, in the DFT code (52 atoms): 755 s on 16 vCPUs (AMD EPYC).", "r²SCAN+rVV10 points that relax a cluster, with the search for lower states (first steps chosen on PET-OMat-S v1.0.0, corrected to them), in the DFT code (52 atoms): 1,819 s on 16 vCPUs (Intel Xeon).", "PBEsol points that relax a cluster, with the search for lower states, in the DFT code (52 atoms): 375 s on 16 vCPUs (AMD EPYC).", "rev-vdW-DF2 points that relax a cluster, with the search for lower states, in the DFT code (52 atoms): 514 s on 16 vCPUs (Intel Xeon).", "HSE06+D3(BJ) single point of a cluster on its slab, with the search for lower states, in the DFT code, 2 runs (52 atoms): 3,026 to 3,641 s each on 32 vCPUs (Intel Xeon).", "r²SCAN+rVV10 single points of a cluster lifted off its slab, with the search for lower states, in the DFT code, 2 runs (4 atoms): 161 to 241 s each on 8 vCPUs (AMD EPYC).", "PBEsol points that relax a cluster, with the search for lower states (first steps chosen on PET-OMat-S v1.0.0, corrected to them), in the DFT code (52 atoms): 504 s on 16 vCPUs (Intel Xeon).", "rev-vdW-DF2 points that relax a cluster, with the search for lower states (first steps chosen on PET-OMat-S v1.0.0, corrected to them), in the DFT code (52 atoms): 504 s on 16 vCPUs (AMD EPYC)."]}